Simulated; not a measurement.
{"series": "Adsorption of compounds of Al on fluorinated bixbyite In₂O₃(111), with 3.4 bridging F per nm², beyond DFT", "what_changes": "the ligands", "about": "These values are gathered from the members' own records, and the series may have further members that aren't given here. A pair of members is compared in the methods that have both. The methods disagree on it if two put it in opposite orders, each by more than any stated margin, and it's otherwise too close to tell if one is within that margin. Signs are counted likewise. A percentage is null where the mean size is within the margin. Agreement between methods doesn't show that they're right.", "quantities": [{"quantity": "adsorption energy, in eV", "methods_and_checks": ["Plane-wave PAW DFT, with one adsorbate in a periodic slab's cell. A learned potential proposed the poses, r²SCAN+rVV10 relaxed the best, and the other functionals took its lowest structure, which they relaxed again on metals and left as it was elsewhere, so another form may be lower in them. Each value is for the lowest structure found in which the adsorbate stays whole, counted from the clean slab and the free adsorbate, and is negative for binding. A member that reacted in every start, or in effect in its lowest structure, is missing. Reactions weren't searched for and no barrier was calculated, so a member with no remark on a lower product may be only metastable too. Members can also differ in their cell, as each one's coverage shows, and unlike surfaces in their slab's thickness and in how fully they're ended. The methods beyond DFT are single points on r²SCAN+rVV10's structures. The RPA takes the whole slab and PBEsol's orbitals, and rSE adds renormalised single excitations. A CCSD(T)-corrected value is RPA+rSE's on the slab, or failing that r²SCAN+rVV10's, plus CCSD(T)'s difference from it on a capped cluster."], "members": [{"member": "AlCl3", "note": "0.6 per nm²; Al bonded to the surface's F at 1.71 Å, with 1 In–F bond of the slab opened; counted from the monomer, though its vapour can be largely dimers; in r²SCAN+rVV10 its class is unchecked against measurements; in RPA+rSE its class is unchecked against measurements", "RPA+rSE": -2.61, "RPA": -2.64, "r²SCAN+rVV10": -2.86, "rev-vdW-DF2": -2.4, "RPBE-D3": -2.15, "HSE06-D3": -2.98, "ωB97M-V": -2.83}, {"member": "AlMe2Cl", "note": "0.6 per nm²; Al bonded to the surface's O at 1.84 Å; counted from the monomer, though its vapour can be largely dimers; the search also met a lower product of a reaction, at -3.01 eV in r²SCAN+rVV10; in r²SCAN+rVV10 its class is unchecked against measurements; in RPA+rSE its class is unchecked against measurements", "RPA+rSE": -2.26, "RPA": -2.07, "r²SCAN+rVV10": -2.45, "rev-vdW-DF2": -2.03, "RPBE-D3": -1.82, "HSE06-D3": -2.5, "ωB97M-V": -2.45}, {"member": "AlMe3", "note": "0.6 per nm²; Al bonded to the surface's O at 1.84 Å; counted from the monomer, though its vapour can be largely dimers; the search also met a lower product of a reaction, at -2.34 eV in r²SCAN+rVV10; that product may have a partly filled band, so its energy may depend more than usual on the coverage; in r²SCAN+rVV10 its class is unchecked against measurements; its own record has a doubt; in RPA+rSE its class is unchecked against measurements", "RPA+rSE": -1.85, "RPA": -1.69, "r²SCAN+rVV10": -2.07, "rev-vdW-DF2": -1.62, "RPBE-D3": -1.41, "HSE06-D3": -2.09, "ωB97M-V": -2.06}], "agreement": {"margin": 0.05, "all methods": {"on_each_member's_sign": {"agree": 3, "disagree": 0}, "on_each_pair's_order": {"agree": 3, "disagree": 0}}, "RPA against RPA+rSE": {"on_each_member's_sign": {"agree": 3, "disagree": 0}, "on_each_pair's_order": {"agree": 3, "disagree": 0}, "mean_difference": 0.107, "mean_absolute_difference_as_percent_of_the_mean_size": 5.7, "mean_absolute_difference_in_changes_between_members_as_percent_of_their_mean_size": 28.9}, "r²SCAN+rVV10 against RPA+rSE": {"on_each_member's_sign": {"agree": 3, "disagree": 0}, "on_each_pair's_order": {"agree": 3, "disagree": 0}, "mean_difference": -0.22, "mean_absolute_difference_as_percent_of_the_mean_size": 9.8, "mean_absolute_difference_in_changes_between_members_as_percent_of_their_mean_size": 7.9}, "rev-vdW-DF2 against RPA+rSE": {"on_each_member's_sign": {"agree": 3, "disagree": 0}, "on_each_pair's_order": {"agree": 3, "disagree": 0}, "mean_difference": 0.223, "mean_absolute_difference_as_percent_of_the_mean_size": 10.0, "mean_absolute_difference_in_changes_between_members_as_percent_of_their_mean_size": 2.6}, "RPBE-D3 against RPA+rSE": {"on_each_member's_sign": {"agree": 3, "disagree": 0}, "on_each_pair's_order": {"agree": 3, "disagree": 0}, "mean_difference": 0.447, "mean_absolute_difference_as_percent_of_the_mean_size": 19.9, "mean_absolute_difference_in_changes_between_members_as_percent_of_their_mean_size": 2.6}, "HSE06-D3 against RPA+rSE": {"on_each_member's_sign": {"agree": 3, "disagree": 0}, "on_each_pair's_order": {"agree": 3, "disagree": 0}, "mean_difference": -0.283, "mean_absolute_difference_as_percent_of_the_mean_size": 12.6, "mean_absolute_difference_in_changes_between_members_as_percent_of_their_mean_size": 17.1}, "ωB97M-V against RPA+rSE": {"on_each_member's_sign": {"agree": 3, "disagree": 0}, "on_each_pair's_order": {"agree": 3, "disagree": 0}, "mean_difference": -0.207, "mean_absolute_difference_as_percent_of_the_mean_size": 9.2, "mean_absolute_difference_in_changes_between_members_as_percent_of_their_mean_size": 3.9}}}]}